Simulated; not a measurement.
{"material": "F-43m ZnTe(110) on P2₁/c SrNb₂O₆(010)", "family": "junctions of semiconductors and insulators", "design": {"substrate": "SrNb2O6", "film": "ZnTe", "fit": 1}, "method": "One abrupt interface between two stoichiometric slabs in vacuum, at 0 K, with the film strained to the substrate. Indices are on the axes of each space group's standard setting. Each crystal was relaxed beforehand in r²SCAN+rVV10 in VASP. The learned potential PET-MAD ranked its faces and endings, and with D3 chose the arrangement, and but for magnetic metals and some other magnets set the film's thinning and inner displacements and each slab's far face, which DFT holds as they are. r²SCAN+rVV10 in our DFT code (PAW, 480 eV, dipole correction) relaxed up to 6 Å on each side of the interface, and the same atoms of each slab alone, for up to three pairs of endings. The values are those of the pair with the highest work of separation less the cost of its two cuts, which is the potential's less what the bare slabs gain in DFT. Band edges are those of the unstrained bulk crystals in HSE06, plus any spin–orbit shift from r²SCAN in VASP, lined up by the atoms' potentials in each slab's middle, and followed to the interface along any field there.", "check_against_measurements": {"summary": "The valence offsets were compared with published measurements on 103 pairs, whatever face was measured, and the conduction offsets on 40, many of them derived from measured gaps. They were 0.91 and 0.93 eV off (root mean square). Half of the valence offsets were within 0.38 eV, but 19 missed by over 1 eV, and the worst by 3.9 eV. Sorted afterwards, those with a face that is said to be made neutral by a partly filled plane, or with a warning of a field, did no better than predicting no change, and those with a gap of over 6 eV were about 1.2 eV off. The work and the dipole are unchecked. About a fifth of the library was added after this comparison: most of its magnets, ordered alloys and semimetals, every crystal of over 24 atoms, and those with Pr, Nd or a noble gas.", "properties": {"valence offset": {"bar": "missed, with a mean error in a change of 0.92 eV, against a bar of 0.35 and 1.76 for predicting no change", "least_change_taken_as_resolved": "0.95 eV"}, "conduction offset": {"bar": "missed, with a mean error in a change of 0.70 eV, against a bar of 0.35 and 1.42 for predicting no change", "least_change_taken_as_resolved": "0.95 eV"}}}, "known_limit": "Our DFT code often warns that a k-mesh, which is shifted off Γ, lacks the crystal's symmetry. For 107 bulk crystals with that warning, the HSE06 gaps were within 0.1 eV of VASP's. Its effect on the slabs is untested.", "warnings": ["Only those faces of SrNb₂O₆ that have small cells were tried, so it may have one of lower energy.", "Nothing tests how far the two crystals would react in time, or whether this interface could be grown. Other faces, endings or oxygen contents can give very different values."], "substrate": {"formula": "SrNb2O6", "space_group": "P2_1/c", "lattice_lengths_A": [7.688, 5.586, 11.003], "face": "(010)", "cells_in_the_ending": 1, "outer_planes_before_relaxing": "O₂, O₃ at 0.4 Å, SrNb₂O at 1.0 Å, SrNb₂O at 1.4 Å", "on_the_relaxed_bare_face": "each element's outermost atom lies at a depth of 0.0 Å for O, 1.0 Å for Nb and 1.2 Å for Sr", "hse06_gap_eV": 4.51, "r2scan_rvv10_gap_without_spin_orbit_coupling_eV": 3.51, "spin_orbit_coupling_included": true, "bare_ionisation_energy_eV": 7.73, "bare_electron_affinity_eV": 3.22}, "film": {"formula": "ZnTe", "space_group": "F-43m", "lattice_lengths_A": [6.085, 6.085, 6.085], "face": "(110)", "cells_in_the_ending": 1, "outer_planes_before_relaxing": "ZnTe, ZnTe at 2.2 Å", "on_the_relaxed_bare_face": "each element's outermost atom lies at a depth of 0.0 Å for Te and 0.7 Å for Zn", "note": "The lattice lengths are the unstrained crystal's, and the bare levels the strained film's.", "hse06_gap_eV": 2.03, "r2scan_rvv10_gap_without_spin_orbit_coupling_eV": 1.83, "spin_orbit_coupling_included": true, "bare_ionisation_energy_eV": 5.39, "bare_electron_affinity_eV": 3.35}, "fit": "3 cells of ZnTe(110) on 1 of SrNb₂O₆(010), with [1-1-2] along [100], in 84.6 Å² and 180 atoms; the film is strained by +4.5% and +3.1% in the plane and −2.1% along its normal", "values": {"valence_offset_eV": 3.18, "conduction_offset_eV": 0.71, "work_of_separation_J_per_m2": 0.45, "shortest_distance_across_A": 2.05, "interface_dipole_eV": 0.84, "alignment": "staggered (type II), with the lower conduction edge in SrNb₂O₆ and the higher valence edge in ZnTe"}, "standard_errors": {}, "definitions": {"valence_offset_eV": "The film's valence edge less the substrate's.", "conduction_offset_eV": "The film's conduction edge less the substrate's.", "work_of_separation_J_per_m2": "The energy to part the interface into two relaxed slabs, with the film still strained.", "shortest_distance_across_A": "The shortest distance between an atom of the substrate and one of the film.", "interface_dipole_eV": "How far joining raises the film's levels against the substrate's, from where a common vacuum level puts them."}, "search": ["the learned potential PET-MAD, with D3's dispersion, relaxed 32 placings, and has a work of separation of 0.48 J/m² for this one", "SrNb₂O₆ ends, before relaxing and in one cell of its face, in O₂, O₃ at 0.4 Å, SrNb₂O at 1.0 Å, SrNb₂O at 1.4 Å", "ZnTe ends, before relaxing and in one cell of its face, in ZnTe, ZnTe at 2.2 Å"], "other_endings": [], "bonding": "shortest distance across 2.05 Å (Zn–O, the film's atom first); contacts within 1.17 times their covalent radii and 0.7 Å of both atoms' shortest: Zn–O 2.4 per nm² at 2.05–2.06 Å, Te–Nb 1.2 per nm² at 3.09 Å, Te–Sr 2.4 per nm² at 3.55–3.58 Å", "structure": {"cell_A": [[7.688, 0.0, 0.0], [0.068, 11.002, 0.0], [0.0, 0.0, 51.2]], "symbols": "O O O O O Sr Nb O Nb Nb O Nb Sr O O O O O O O O O O Sr Nb O Nb Nb O Nb Sr O O O O O O O O O O Sr Nb O Nb Nb O Nb Sr O O O O O O O O O O Sr Nb O Nb Nb O Nb Sr O O O O O O O O O O Sr Nb O Nb Nb O Nb Sr O O O O O O O O O O Sr Nb O Nb Nb O Nb Sr O O O O O O O O O O Sr Nb O Nb Nb O Nb Sr O O O O O Zn Te Zn Te Zn Te Zn Te Zn Te Zn Te Zn Te Zn Te Zn Te Zn Te Zn Te Zn Te Zn Te Zn Te Zn Te Zn Te Zn Te Zn Te Zn Te Zn Te Zn Te Zn Te Zn Te Zn Te Zn Te Zn Te Zn Te", "substrate_atoms": 126, "positions_from_the_learned_potential_A": [[3.73, 0.2, 6.74], [0.1, 0.2, 6.74], [5.83, 9.2, 7.09], [3.61, 3.3, 7.17], [0.25, 3.3, 7.19], [5.8, 6.05, 7.96], [4.01, 9.54, 7.74], [5.77, 1.58, 8.07], [7.74, 9.54, 7.74], [0.03, 1.71, 7.96], [1.99, 9.26, 7.63], [3.83, 1.71, 7.95], [1.95, 4.87, 8.2], [7.53, 7.68, 8.53], [4.09, 7.69, 8.53], [1.93, 1.41, 8.55], [7.54, 10.48, 9.26], [4.18, 10.47, 9.26], [4.13, 5.15, 9.42], [7.46, 5.14, 9.43], [1.95, 6.83, 9.92], [4.1, 2.29, 9.95], [7.47, 2.27, 9.96], [2.0, 10.73, 10.52], [3.75, 7.1, 10.45], [1.95, 3.94, 10.54], [7.73, 7.11, 10.48], [0.08, 3.9, 10.85], [5.8, 7.09, 10.64], [4.01, 3.91, 10.88], [5.78, 0.52, 10.84], [0.44, 8.68, 11.44], [3.5, 8.67, 11.46], [5.8, 4.04, 11.47], [0.26, 5.81, 11.89], [3.66, 5.8, 11.89], [3.59, 0.29, 12.25], [0.27, 0.29, 12.26], [5.84, 9.58, 12.68], [3.47, 3.17, 12.69], [0.4, 3.18, 12.72], [5.8, 5.93, 13.28], [4.08, 9.43, 13.29], [5.76, 1.62, 13.29], [0.15, 9.42, 13.33], [7.61, 1.59, 13.63], [1.99, 9.39, 13.66], [3.68, 1.57, 13.67], [1.95, 5.08, 13.68], [7.36, 7.82, 14.23], [4.29, 7.83, 14.26], [1.91, 1.42, 14.27], [7.49, 10.72, 14.7], [4.17, 10.72, 14.71], [4.14, 5.22, 15.04], [7.46, 5.21, 15.05], [1.95, 6.92, 15.48], [4.26, 2.33, 15.49], [7.33, 2.32, 15.52], [1.99, 10.58, 16.07], [3.71, 7.07, 16.08], [1.96, 3.88, 16.09], [7.64, 7.09, 16.12], [0.11, 3.91, 16.42], [5.8, 7.12, 16.46], [4.04, 3.93, 16.46], [5.77, 0.42, 16.47], [0.43, 8.68, 17.03], [3.5, 8.67, 17.06], [5.81, 4.08, 17.07], [0.3, 5.79, 17.49], [3.62, 5.79, 17.5], [3.59, 0.29, 17.84], [0.27, 0.29, 17.84], [5.84, 9.58, 18.27], [3.47, 3.17, 18.28], [0.4, 3.18, 18.31], [5.8, 5.93, 18.87], [4.08, 9.43, 18.87], [5.76, 1.62, 18.88], [0.15, 9.42, 18.91], [7.61, 1.59, 19.22], [1.99, 9.39, 19.25], [3.68, 1.57, 19.26], [1.95, 5.08, 19.26], [7.36, 7.82, 19.82], [4.29, 7.83, 19.85], [1.91, 1.42, 19.86], [7.49, 10.72, 20.29], [4.17, 10.72, 20.29], [4.13, 5.2, 20.67], [7.47, 5.2, 20.67], [1.95, 6.93, 21.08], [4.25, 2.36, 21.1], [7.33, 2.35, 21.12], [1.99, 10.49, 21.63], [3.74, 7.07, 21.65], [1.96, 3.92, 21.83], [7.65, 7.12, 21.69], [0.08, 3.92, 22.05], [5.8, 7.07, 22.04], [4.03, 3.92, 22.11], [5.73, 0.39, 22.01], [0.31, 8.73, 22.57], [3.6, 8.71, 22.55], [5.82, 4.14, 22.69], [0.31, 5.88, 23.14], [3.63, 5.83, 23.12], [3.5, 0.52, 23.27], [0.28, 0.47, 23.26], [5.8, 9.63, 23.87], [3.56, 3.29, 24.03], [0.38, 3.29, 24.01], [5.83, 6.08, 24.39], [3.91, 9.27, 24.5], [5.79, 1.7, 24.48], [7.68, 9.43, 24.5], [7.67, 1.52, 24.69], [1.94, 9.44, 24.48], [3.76, 1.48, 24.78], [1.96, 5.05, 24.7], [7.33, 7.96, 25.54], [4.18, 7.68, 25.25], [1.92, 1.61, 25.63], [7.55, 10.88, 25.77], [4.16, 10.76, 25.7], [2.6, 0.64, 43.77], [4.86, 1.8, 44.46], [6.07, 0.92, 42.29], [0.9, 1.88, 42.23], [4.81, 4.59, 40.12], [4.76, 1.88, 40.14], [6.06, 0.93, 38.03], [0.9, 1.88, 38.03], [2.22, 0.93, 35.92], [4.75, 1.88, 35.92], [6.06, 0.93, 33.82], [0.9, 1.88, 33.82], [2.23, 0.94, 31.7], [4.76, 1.85, 31.7], [6.1, 0.86, 29.57], [0.89, 1.85, 29.58], [2.15, 0.81, 27.48], [4.68, 2.03, 27.68], [0.09, 7.98, 43.77], [2.34, 9.13, 44.46], [3.55, 8.26, 42.29], [6.07, 9.22, 42.23], [2.23, 0.92, 40.12], [2.24, 9.21, 40.14], [3.55, 8.27, 38.03], [6.07, 9.22, 38.03], [7.39, 8.27, 35.92], [2.23, 9.22, 35.92], [3.55, 8.27, 33.82], [6.07, 9.22, 33.82], [7.37, 8.3, 31.66], [2.21, 9.24, 31.78], [3.57, 8.39, 29.69], [6.11, 9.17, 29.48], [7.62, 8.06, 27.54], [2.26, 9.2, 27.66], [5.19, 4.31, 43.77], [7.44, 5.46, 44.46], [0.96, 4.59, 42.29], [3.49, 5.55, 42.23], [7.4, 8.26, 40.12], [7.34, 5.54, 40.14], [0.96, 4.6, 38.03], [3.49, 5.55, 38.03], [4.8, 4.6, 35.92], [7.33, 5.55, 35.92], [0.96, 4.6, 33.82], [3.49, 5.55, 33.82], [4.82, 4.57, 31.74], [7.33, 5.56, 31.72], [0.99, 4.5, 29.68], [3.44, 5.67, 29.71], [5.16, 4.45, 28.25], [7.46, 5.38, 27.49]], "relaxed_positions_A": [[3.73, 0.2, 6.74], [0.1, 0.2, 6.74], [5.83, 9.2, 7.09], [3.61, 3.3, 7.17], [0.25, 3.3, 7.19], [5.8, 6.05, 7.96], [4.01, 9.54, 7.74], [5.77, 1.58, 8.07], [7.74, 9.54, 7.74], [0.03, 1.71, 7.96], [1.99, 9.26, 7.63], [3.83, 1.71, 7.95], [1.95, 4.87, 8.2], [7.53, 7.68, 8.53], [4.09, 7.69, 8.53], [1.93, 1.41, 8.55], [7.54, 10.48, 9.26], [4.18, 10.47, 9.26], [4.13, 5.15, 9.42], [7.46, 5.14, 9.43], [1.95, 6.83, 9.92], [4.1, 2.29, 9.95], [7.47, 2.27, 9.96], [2.0, 10.73, 10.52], [3.75, 7.1, 10.45], [1.95, 3.94, 10.54], [7.73, 7.11, 10.48], [0.08, 3.9, 10.85], [5.8, 7.09, 10.64], [4.01, 3.91, 10.88], [5.78, 0.52, 10.84], [0.44, 8.68, 11.44], [3.5, 8.67, 11.46], [5.8, 4.04, 11.47], [0.26, 5.81, 11.89], [3.66, 5.8, 11.89], [3.59, 0.29, 12.25], [0.27, 0.29, 12.26], [5.84, 9.58, 12.68], [3.47, 3.17, 12.69], [0.4, 3.18, 12.72], [5.8, 5.93, 13.28], [4.08, 9.43, 13.29], [5.76, 1.62, 13.29], [0.15, 9.42, 13.33], [7.61, 1.59, 13.63], [1.99, 9.39, 13.66], [3.68, 1.57, 13.67], [1.95, 5.08, 13.68], [7.36, 7.82, 14.23], [4.29, 7.83, 14.26], [1.91, 1.42, 14.27], [7.49, 10.72, 14.7], [4.17, 10.72, 14.71], [4.14, 5.22, 15.04], [7.46, 5.21, 15.05], [1.95, 6.92, 15.48], [4.26, 2.33, 15.49], [7.33, 2.32, 15.52], [1.99, 10.58, 16.07], [3.71, 7.07, 16.08], [1.96, 3.88, 16.09], [7.64, 7.09, 16.12], [0.11, 3.91, 16.42], [5.8, 7.12, 16.46], [4.04, 3.93, 16.46], [5.77, 0.42, 16.47], [0.43, 8.68, 17.03], [3.5, 8.67, 17.06], [5.81, 4.08, 17.07], [0.3, 5.79, 17.49], [3.62, 5.79, 17.5], [3.59, 0.29, 17.84], [0.27, 0.29, 17.84], [5.84, 9.58, 18.27], [3.47, 3.17, 18.28], [0.4, 3.18, 18.31], [5.8, 5.93, 18.87], [4.08, 9.43, 18.87], [5.76, 1.62, 18.88], [0.15, 9.42, 18.91], [7.61, 1.59, 19.22], [1.99, 9.39, 19.25], [3.68, 1.57, 19.26], [1.95, 5.08, 19.26], [7.36, 7.82, 19.82], [4.29, 7.83, 19.85], [1.91, 1.42, 19.86], [7.49, 10.72, 20.29], [4.17, 10.72, 20.29], [4.13, 5.2, 20.66], [7.48, 5.21, 20.66], [1.95, 6.95, 21.08], [4.26, 2.36, 21.08], [7.32, 2.35, 21.1], [1.98, 10.5, 21.66], [3.75, 7.07, 21.66], [1.96, 3.89, 21.78], [7.67, 7.11, 21.7], [0.09, 3.91, 22.05], [5.81, 7.07, 22.03], [4.03, 3.92, 22.11], [5.73, 0.37, 22.02], [0.29, 8.73, 22.57], [3.63, 8.72, 22.54], [5.82, 4.12, 22.68], [0.32, 5.85, 23.14], [3.63, 5.81, 23.11], [3.52, 0.53, 23.28], [0.26, 0.48, 23.27], [5.81, 9.63, 23.87], [3.55, 3.28, 24.0], [0.4, 3.28, 23.98], [5.83, 6.07, 24.39], [3.86, 9.27, 24.51], [5.8, 1.71, 24.51], [7.63, 9.43, 24.51], [7.68, 1.52, 24.71], [1.93, 9.47, 24.42], [3.78, 1.48, 24.8], [1.97, 5.06, 24.74], [7.33, 7.94, 25.52], [4.16, 7.66, 25.21], [1.92, 1.61, 25.63], [7.56, 10.87, 25.78], [4.16, 10.77, 25.69], [2.57, 0.63, 43.8], [4.82, 1.78, 44.48], [6.04, 0.91, 42.31], [0.87, 1.87, 42.26], [4.78, 4.58, 40.14], [4.73, 1.86, 40.17], [6.03, 0.92, 38.05], [0.87, 1.87, 38.05], [2.19, 0.92, 35.95], [4.72, 1.87, 35.95], [6.03, 0.92, 33.84], [0.87, 1.87, 33.84], [2.18, 0.93, 31.72], [4.73, 1.84, 31.72], [6.06, 0.85, 29.61], [0.85, 1.83, 29.58], [2.14, 0.78, 27.49], [4.63, 2.04, 27.71], [0.06, 7.97, 43.8], [2.31, 9.12, 44.48], [3.52, 8.25, 42.31], [6.04, 9.21, 42.26], [2.19, 0.91, 40.14], [2.21, 9.2, 40.17], [3.51, 8.25, 38.05], [6.04, 9.21, 38.05], [7.36, 8.25, 35.95], [2.2, 9.21, 35.95], [3.51, 8.25, 33.84], [6.04, 9.21, 33.84], [7.33, 8.3, 31.67], [2.17, 9.24, 31.81], [3.52, 8.41, 29.73], [6.06, 9.17, 29.49], [7.59, 8.03, 27.56], [2.23, 9.16, 27.65], [5.16, 4.3, 43.8], [7.41, 5.45, 44.48], [0.93, 4.58, 42.31], [3.45, 5.54, 42.26], [7.36, 8.25, 40.14], [7.31, 5.53, 40.17], [0.93, 4.59, 38.05], [3.46, 5.54, 38.05], [4.77, 4.59, 35.95], [7.3, 5.54, 35.95], [0.93, 4.59, 33.84], [3.46, 5.54, 33.84], [4.78, 4.56, 31.76], [7.29, 5.55, 31.73], [0.94, 4.48, 29.71], [3.38, 5.67, 29.74], [5.08, 4.46, 28.29], [7.39, 5.35, 27.5]], "largest_force_eV_per_A": 0.069}, "run_times": ["structure search with the learned potential PET-MAD and D3 (180 atoms): 297 s on 16 vCPUs (Intel Xeon).", "r²SCAN+rVV10 potentials and edges of a bulk crystal in our DFT code, 2 runs (2 to 36 atoms): 4 to 17 s each on 16 vCPUs (AMD EPYC).", "HSE06 band edges of a bulk crystal in our DFT code (36 atoms): 12 s on 60 vCPUs (AMD EPYC).", "HSE06 band edges of a bulk crystal in our DFT code (2 atoms): 26 s on 16 vCPUs (Intel Xeon).", "r²SCAN+rVV10 relaxation of a slab in our DFT code, 3 runs (54 to 180 atoms): 28 to 714 s each on 16 vCPUs (AMD EPYC).", "r²SCAN+rVV10 single point of a slab in our DFT code, 3 runs (54 to 180 atoms): 39 to 288 s each on 16 vCPUs (AMD EPYC)."]}